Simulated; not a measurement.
{"series": "The (100) films of CuAl2 (θ phase) with both faces ending in Al that, as cut, lies 1.09 Å above the next layer, of Al, with H on the upper face", "what_changes": "the thickness", "about": "These values are gathered from the members' own records, and the series may have further members that aren't given here. A pair of members is compared in the methods that have both. The methods disagree on it if two put it in opposite orders, each by more than any stated margin, and it's otherwise too close to tell if one is within that margin. Signs are counted likewise. A percentage is null where the mean size is within the margin. Agreement between methods doesn't show that they're right.", "quantities": [{"quantity": "the ballistic conductance per area along [001], in 1/(fΩ m²)", "methods_and_checks": ["Plane-wave DFT in VASP, for perfect, free-standing cuts through the crystal, relaxed in r²SCAN, and scaled to each other method's lattice. The cover has one atom in each repeat of the bare film, or 3.5 per nm². It's perfectly ordered, so it changes the bands but scatters nothing. Its atoms lie 4.8 Å apart, in rows that are 6.0 Å apart and run at 0° to [001] and 90° to [010]. Sizes are nominal. The ballistic conductance counts the open channels at 300 K, and isn't a resistivity. It hasn't been checked against measurements."], "members": [{"member": "0.80 nm, of Al12Cu4H", "r²SCAN": 0.727, "PBEsol": 0.757, "RPBE": 0.75}, {"member": "1.10 nm, of Al16Cu6H", "note": "An atom moved by 0.6 Å from the bare film, so this has partly rebuilt itself, and may no longer have the named faces or the crystal's packing.", "r²SCAN": 0.796, "PBEsol": 0.826, "RPBE": 0.808}], "agreement": {"margin": 0.03, "all methods": {"on_each_member's_sign": {"agree": 2, "disagree": 0}, "on_each_pair's_order": {"agree": 1, "disagree": 0}}, "PBEsol against r²SCAN": {"on_each_member's_sign": {"agree": 2, "disagree": 0}, "on_each_pair's_order": {"agree": 1, "disagree": 0}, "mean_difference": 0.03, "mean_absolute_difference_as_percent_of_the_mean_size": 3.9, "mean_absolute_difference_in_changes_between_members_as_percent_of_their_mean_size": 0.0}, "RPBE against r²SCAN": {"on_each_member's_sign": {"agree": 2, "disagree": 0}, "on_each_pair's_order": {"agree": 1, "disagree": 0}, "mean_difference": 0.0175, "mean_absolute_difference_as_percent_of_the_mean_size": 2.3, "mean_absolute_difference_in_changes_between_members_as_percent_of_their_mean_size": 15.9}}}, {"quantity": "the ballistic conductance per area along [010], in 1/(fΩ m²)", "methods_and_checks": ["Plane-wave DFT in VASP, for perfect, free-standing cuts through the crystal, relaxed in r²SCAN, and scaled to each other method's lattice. The cover has one atom in each repeat of the bare film, or 3.5 per nm². It's perfectly ordered, so it changes the bands but scatters nothing. Its atoms lie 4.8 Å apart, in rows that are 6.0 Å apart and run at 0° to [001] and 90° to [010]. Sizes are nominal. The ballistic conductance counts the open channels at 300 K, and isn't a resistivity. It hasn't been checked against measurements."], "members": [{"member": "0.80 nm, of Al12Cu4H", "r²SCAN": 0.726, "PBEsol": 0.737, "RPBE": 0.708}, {"member": "1.10 nm, of Al16Cu6H", "note": "An atom moved by 0.6 Å from the bare film, so this has partly rebuilt itself, and may no longer have the named faces or the crystal's packing.", "r²SCAN": 0.693, "PBEsol": 0.692, "RPBE": 0.666}], "agreement": {"margin": 0.03, "all methods": {"on_each_member's_sign": {"agree": 2, "disagree": 0}, "on_each_pair's_order": {"agree": 1, "disagree": 0}}, "PBEsol against r²SCAN": {"on_each_member's_sign": {"agree": 2, "disagree": 0}, "on_each_pair's_order": {"agree": 1, "disagree": 0}, "mean_difference": 0.005, "mean_absolute_difference_as_percent_of_the_mean_size": 0.8, "mean_absolute_difference_in_changes_between_members_as_percent_of_their_mean_size": 36.4}, "RPBE against r²SCAN": {"on_each_member's_sign": {"agree": 2, "disagree": 0}, "on_each_pair's_order": {"agree": 1, "disagree": 0}, "mean_difference": -0.0225, "mean_absolute_difference_as_percent_of_the_mean_size": 3.2, "mean_absolute_difference_in_changes_between_members_as_percent_of_their_mean_size": 27.3}}}, {"quantity": "the adsorption energy over half a molecule, in eV", "methods_and_checks": ["Plane-wave DFT in VASP, for perfect, free-standing cuts through the crystal, relaxed in r²SCAN, and scaled to each other method's lattice. The cover has one atom in each repeat of the bare film, or 3.5 per nm². It's perfectly ordered, so it changes the bands but scatters nothing. Its atoms lie 4.8 Å apart, in rows that are 6.0 Å apart and run at 0° to [001] and 90° to [010]. Sizes are nominal. The ballistic conductance counts the open channels at 300 K, and isn't a resistivity. It hasn't been checked against measurements."], "members": [{"member": "0.80 nm, of Al12Cu4H", "r²SCAN": -0.07, "PBEsol": 0.0, "RPBE": 0.08}, {"member": "1.10 nm, of Al16Cu6H", "note": "An atom moved by 0.6 Å from the bare film, so this has partly rebuilt itself, and may no longer have the named faces or the crystal's packing.", "r²SCAN": -0.25, "PBEsol": -0.15, "RPBE": -0.18}], "agreement": {"margin": 0.03, "all methods": {"on_each_member's_sign": {"agree": 1, "disagree": 1}, "on_each_pair's_order": {"agree": 1, "disagree": 0}}, "PBEsol against r²SCAN": {"on_each_member's_sign": {"agree": 1, "disagree": 0, "too_close_to_tell": 1}, "on_each_pair's_order": {"agree": 1, "disagree": 0}, "mean_difference": 0.085, "mean_absolute_difference_as_percent_of_the_mean_size": 53.1, "mean_absolute_difference_in_changes_between_members_as_percent_of_their_mean_size": 16.7}, "RPBE against r²SCAN": {"on_each_member's_sign": {"agree": 1, "disagree": 1}, "on_each_pair's_order": {"agree": 1, "disagree": 0}, "mean_difference": 0.11, "mean_absolute_difference_as_percent_of_the_mean_size": 68.8, "mean_absolute_difference_in_changes_between_members_as_percent_of_their_mean_size": 44.4}}}]}